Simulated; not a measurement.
{"material": "P6₃/mmc ZrNi₃(0001) on Fm-3m ZrO₂(111)", "family": "metals on semiconductors and insulators", "design": {"substrate": "ZrO2 Fm-3m", "film": "ZrNi3", "fit": 1}, "method": "One abrupt interface between two stoichiometric slabs in vacuum, at 0 K, with the film strained to the substrate. Indices are on the axes of each space group's standard setting. Each crystal was relaxed beforehand in r²SCAN+rVV10 in VASP. The learned potential PET-MAD ranked its faces and endings, and with D3 chose the arrangement, and but for magnetic metals and some other magnets set the film's thinning and inner displacements and each slab's far face, which DFT holds as they are. r²SCAN+rVV10 in our DFT code (PAW, 480 eV, dipole correction) relaxed up to 6 Å on each side of the interface, and the same atoms of each slab alone, for up to three pairs of endings. The values are those of the pair with the highest work of separation less the cost of its two cuts, which is the potential's less what the bare slabs gain in DFT. Band edges are those of the unstrained bulk crystals in HSE06, plus any spin–orbit shift from r²SCAN in VASP, lined up by the atoms' potentials in each slab's middle, and followed to the interface along any field there.", "check_against_measurements": {"summary": "The barriers were compared with published measurements on 249 pairs, whatever face was measured and with a pair's two barriers related by its measured gap, and were 0.45 eV off for electrons and 0.53 for holes (root mean square), with the largest misses on wide gaps. Their differences between two substrates under one metal beat predicting none, though for electrons only narrowly without the gaps of over 5 eV, but those between two metals on one substrate didn't: they were 0.44 eV off against 0.38, though 70% of those measured at 0.2 eV or more had the right sign. The works were compared with those of 62 pairs, mostly from liquid drops on ceramics or glass and then raised by 28% (the median by which the solid metals' calculated surface energies exceed their liquids' measured surface tensions), and were 0.76 J/m² too high on average, most of all on nitrides, SiC and diamond, and their differences were worse than predicting none (1.04 against 0.54 J/m²). The dipole is unchecked. Where two metals' barriers were calculated to differ by 0.65 eV or more, the measured difference was typically a third of that, so a ranking of metals is the calculation's, and may not hold in real contacts. The 25 electron barriers that were calculated at 0.6 eV or less, with 1.5 eV or more for holes, were 0.5 eV too low on average. About a fifth of the library was added after this comparison: most of its magnets, ordered alloys and semimetals, every crystal of over 24 atoms, and those with Pr, Nd or a noble gas. Eleven electron barriers with those metals, seven of them Cr's, were then 0.77 eV off, or 0.43 without Cr on BN, which was 2.2 eV too low. Three more were stopped unfinished.", "properties": {"electron barrier": {"bar": "missed, with an error in a change of substrate of 0.63 eV, against a bar of 0.40 and 1.31 for predicting no change", "least_change_taken_as_resolved": "0.65 eV"}, "hole barrier": {"bar": "missed, with an error in a change of substrate of 0.80 eV, against a bar of 0.40 and 1.71 for predicting no change", "least_change_taken_as_resolved": "0.8 eV"}}, "failed": {"a barrier's change between two metals on one substrate": "an error of 0.44 eV, against a bar of 0.40 and 0.38 for predicting no change", "work of separation": "an error in a change of 1.04 J/m², against a bar of 0.45 and 0.54 for predicting no change"}}, "known_limit": "Against measurements of liquid metals on crystals with a gap, this method's works of separation did worse than predicting no change. They are those of ideal, clean faces, and can be many times the measured ones, above all on diamond, SiC and nitrides. Our DFT code often warns that a k-mesh, which is shifted off Γ, lacks the crystal's symmetry. For 107 bulk crystals with that warning, the HSE06 gaps were within 0.1 eV of VASP's. Its effect on the slabs is untested.", "warnings": ["Nothing tests how far the two crystals would react in time, or whether this interface could be grown. Other faces, endings or oxygen contents can give very different values."], "substrate": {"formula": "ZrO2", "space_group": "Fm-3m", "lattice_lengths_A": [5.081, 5.081, 5.081], "face": "(111)", "cells_in_the_ending": 1, "outer_planes_before_relaxing": "O, Zr at 0.7 Å, O at 1.5 Å, O at 2.9 Å", "on_the_relaxed_bare_face": "each element's outermost atom lies at a depth of 0.0 Å for O and 0.8 Å for Zr", "hse06_gap_eV": 5.0, "r2scan_rvv10_gap_without_spin_orbit_coupling_eV": 3.89, "spin_orbit_coupling_included": true, "bare_ionisation_energy_eV": 7.88, "bare_electron_affinity_eV": 2.89}, "film": {"formula": "ZrNi3", "space_group": "P6_3/mmc", "lattice_lengths_A": [5.248, 5.248, 4.263], "face": "(0001)", "cells_in_the_ending": 1, "outer_planes_before_relaxing": "ZrNi₃, ZrNi₃ at 2.1 Å", "on_the_relaxed_bare_face": "each element's outermost atom lies at a depth of 0.0 Å for Ni and 0.0 Å for Zr", "note": "The lattice lengths are the unstrained crystal's, and the bare levels the strained film's.", "bare_work_function_eV": 4.63}, "fit": "3 cells of ZrNi₃(0001) on 7 of ZrO₂(111), with [1-100] along [2-31], in 78.2 Å² and 219 atoms; the film is strained by +4.6% and +4.6% in the plane and −4.0% along its normal", "values": {"electron_barrier_eV": 1.08, "hole_barrier_eV": 3.92, "work_of_separation_J_per_m2": 1.64, "shortest_distance_across_A": 1.97, "interface_dipole_eV": 0.67}, "standard_errors": {}, "definitions": {"electron_barrier_eV": "The substrate's conduction edge less the Fermi level.", "hole_barrier_eV": "The Fermi level less the substrate's valence edge.", "work_of_separation_J_per_m2": "The energy to part the interface into two relaxed slabs, with the film still strained.", "shortest_distance_across_A": "The shortest distance between an atom of the substrate and one of the film.", "interface_dipole_eV": "How far joining raises the film's levels against the substrate's, from where a common vacuum level puts them."}, "search": ["the learned potential PET-MAD, with D3's dispersion, relaxed 32 placings, and has a work of separation of 2.13 J/m² for this one", "ZrO₂ ends, before relaxing and in one cell of its face, in O, Zr at 0.7 Å, O at 1.5 Å, O at 2.9 Å", "ZrNi₃ ends, before relaxing and in one cell of its face, in ZrNi₃, ZrNi₃ at 2.1 Å"], "other_endings": [], "bonding": "shortest distance across 1.97 Å (Ni–O, the film's atom first); contacts within 1.17 times their covalent radii and 0.7 Å of both atoms' shortest: Ni–O 7.7 per nm² at 1.97–2.21 Å, Zr–O 6.4 per nm² at 2.19–2.35 Å, Ni–Zr 6.4 per nm² at 2.59–3.38 Å", "structure": {"cell_A": [[-1.796, 9.334, 0.0], [-7.185, -6.223, 0.0], [0.0, 0.0, 44.8]], "symbols": "O Zr O O Zr O O Zr O O Zr O O Zr O O Zr O O Zr O O Zr O O Zr O O Zr O O Zr O O Zr O O Zr O O Zr O O Zr O O Zr O O Zr O O Zr O O Zr O O Zr O O Zr O O Zr O O Zr O O Zr O O Zr O O Zr O O Zr O O Zr O O Zr O O Zr O O Zr O O Zr O O Zr O O Zr O O Zr O O Zr O O Zr O O Zr O O Zr O O Zr O O Zr O O Zr O O Zr O O Zr O O Zr O O Zr O O Zr O O Zr O O Zr O Zr Ni Ni Ni Zr Ni Ni Ni Zr Ni Ni Ni Zr Ni Ni Ni Zr Ni Ni Ni Zr Ni Ni Ni Zr Ni Ni Ni Zr Ni Ni Ni Zr Ni Ni Ni Zr Ni Ni Ni Zr Ni Ni Ni Zr Ni Ni Ni Zr Ni Ni Ni Zr Ni Ni Ni Zr Ni Ni Ni Zr Ni Ni Ni Zr Ni Ni Ni Zr Ni Ni Ni", "substrate_atoms": 147, "positions_from_the_learned_potential_A": [[-5.39, -1.04, 6.84], [-5.39, -3.12, 7.63], [-3.59, -2.08, 8.37], [-5.39, -3.11, 9.78], [-3.6, -2.08, 10.53], [-5.39, -1.04, 11.26], [-3.59, -2.07, 12.73], [-5.39, -1.04, 13.46], [-5.39, -3.11, 14.19], [-5.39, -1.04, 15.66], [-5.39, -3.11, 16.39], [-3.59, -2.07, 17.13], [-5.39, -3.11, 18.59], [-3.59, -2.07, 19.33], [-5.39, -1.04, 20.06], [-3.56, -2.07, 21.57], [-5.42, -0.99, 22.22], [-5.33, -3.1, 22.99], [-5.45, -0.96, 24.51], [-5.35, -3.2, 25.0], [-3.81, -2.16, 26.15], [-7.18, 2.07, 6.84], [-7.19, -0.01, 7.63], [-5.39, 1.04, 8.37], [-7.18, -0.0, 9.78], [-5.39, 1.03, 10.53], [-7.18, 2.07, 11.26], [-5.39, 1.04, 12.73], [-7.19, 2.07, 13.46], [-7.19, 0.0, 14.19], [-7.19, 2.07, 15.66], [-7.19, 0.0, 16.39], [-5.39, 1.04, 17.13], [-7.19, 0.0, 18.59], [-5.39, 1.04, 19.33], [-7.19, 2.07, 20.06], [-5.4, 1.05, 21.57], [-7.18, 2.05, 22.29], [-7.27, -0.07, 22.92], [-6.64, 1.7, 24.49], [-7.22, -0.07, 25.32], [-4.72, 1.35, 26.49], [-3.59, 2.07, 6.84], [-3.59, -0.01, 7.63], [-1.79, 1.04, 8.37], [-3.59, -0.0, 9.78], [-1.8, 1.03, 10.53], [-3.59, 2.07, 11.26], [-1.8, 1.04, 12.73], [-3.59, 2.07, 13.46], [-3.59, 0.0, 14.19], [-3.59, 2.07, 15.66], [-3.59, 0.0, 16.39], [-1.8, 1.04, 17.13], [-3.59, 0.0, 18.59], [-1.8, 1.04, 19.33], [-3.59, 2.07, 20.06], [-1.75, 1.02, 21.62], [-3.62, 2.09, 22.21], [-3.63, -0.0, 22.99], [-3.61, 2.09, 24.37], [-3.65, -0.01, 25.12], [-1.95, 1.15, 26.0], [-5.39, 5.19, 6.84], [-5.39, 3.1, 7.63], [-3.59, 4.15, 8.37], [-5.39, 3.11, 9.78], [-3.6, 4.15, 10.53], [-5.39, 5.18, 11.26], [-3.59, 4.15, 12.73], [-5.39, 5.19, 13.46], [-5.39, 3.11, 14.19], [-5.39, 5.19, 15.66], [-5.39, 3.11, 16.39], [-3.59, 4.15, 17.13], [-5.39, 3.11, 18.59], [-3.59, 4.15, 19.33], [-5.39, 5.19, 20.06], [-3.62, 4.16, 21.5], [-5.33, 5.18, 22.2], [-5.41, 3.19, 22.98], [-5.25, 5.19, 24.53], [-5.39, 3.14, 25.18], [-3.59, 3.95, 26.2], [-7.18, -4.15, 6.84], [-1.8, 9.33, 7.63], [-7.18, 4.15, 8.37], [-8.98, 3.11, 9.78], [-7.19, 4.15, 10.53], [-7.18, -4.15, 11.26], [-7.19, 4.15, 12.73], [-7.19, -4.15, 13.46], [-0.0, 0.0, 14.19], [-7.19, -4.15, 15.66], [-0.0, 0.0, 16.39], [-7.19, 4.15, 17.13], [-0.0, 0.0, 18.59], [-7.19, 4.15, 19.33], [-7.19, -4.15, 20.06], [-7.23, 4.15, 21.56], [-7.17, -4.16, 22.18], [-8.89, 3.01, 23.2], [-7.29, -4.02, 24.4], [-0.22, 0.17, 25.28], [-7.28, 4.09, 25.68], [-1.79, 5.19, 6.84], [-1.8, 3.1, 7.63], [-7.18, -2.08, 8.37], [-1.8, 3.11, 9.78], [-7.19, -2.08, 10.53], [-1.8, 5.18, 11.26], [-7.19, -2.07, 12.73], [-1.8, 5.19, 13.46], [-1.8, 3.11, 14.19], [-1.8, 5.19, 15.66], [-1.8, 3.11, 16.39], [-7.19, -2.07, 17.13], [-1.8, 3.11, 18.59], [-7.19, -2.07, 19.33], [-1.8, 5.19, 20.06], [-7.15, -2.14, 21.54], [-1.79, 5.22, 22.18], [-1.87, 3.21, 22.94], [-1.74, 5.14, 24.7], [-1.88, 3.09, 25.03], [-6.72, -2.33, 26.36], [-1.79, -1.04, 6.84], [-3.59, 6.21, 7.63], [-1.79, 7.26, 8.37], [-3.59, 6.22, 9.78], [-1.8, 7.26, 10.53], [-1.8, -1.04, 11.26], [-1.8, 7.26, 12.73], [-1.8, -1.04, 13.46], [-3.59, 6.22, 14.19], [-1.8, -1.04, 15.66], [-3.59, 6.22, 16.39], [-1.8, 7.26, 17.13], [-3.59, 6.22, 18.59], [-1.8, 7.26, 19.33], [-1.8, -1.04, 20.06], [-1.81, 7.32, 21.52], [-1.8, -1.08, 22.24], [-3.49, 6.21, 23.04], [-1.96, -1.06, 24.55], [-3.56, 6.27, 25.36], [-1.7, 7.47, 25.75], [-4.0, 5.63, 37.88], [-1.3, -1.11, 37.96], [-1.3, 6.16, 37.96], [-7.59, 2.52, 37.96], [-1.6, 7.71, 35.93], [-2.35, 5.06, 35.98], [-2.53, -1.99, 35.98], [-5.32, 4.49, 35.98], [-4.0, 5.63, 33.93], [-1.46, -1.06, 33.91], [-1.27, 5.99, 33.92], [-7.47, 2.63, 33.92], [-1.6, 7.71, 31.86], [-2.36, 5.04, 31.89], [-2.52, -1.96, 31.88], [-5.32, 4.5, 31.88], [-4.0, 5.66, 29.9], [-1.49, -1.02, 29.78], [-1.31, 5.93, 29.84], [-7.41, 2.64, 29.76], [-1.61, 7.64, 27.91], [-2.55, 5.14, 27.76], [-2.54, -2.08, 27.75], [-5.16, 4.59, 27.85], [-5.79, 0.45, 37.88], [-4.89, 3.04, 37.96], [-3.1, 0.97, 37.96], [-2.2, 3.55, 37.96], [-3.4, 2.52, 35.93], [-4.15, -0.12, 35.98], [-6.12, 2.16, 35.98], [-7.11, -0.69, 35.98], [-5.79, 0.45, 33.93], [-5.05, 3.09, 33.91], [-3.07, 0.81, 33.92], [-2.08, 3.66, 33.92], [-3.4, 2.52, 31.9], [-4.12, -0.11, 31.91], [-6.14, 2.2, 31.89], [-7.15, -0.72, 31.91], [-5.83, 0.45, 29.99], [-4.99, 3.06, 29.81], [-3.05, 0.85, 29.85], [-2.09, 3.62, 29.82], [-3.37, 2.49, 27.88], [-4.38, -0.05, 27.93], [-6.11, 1.87, 27.81], [-7.07, -0.58, 27.87], [-0.41, 1.48, 37.88], [-6.69, -2.14, 37.96], [-4.9, -4.22, 37.96], [-4.0, -1.63, 37.96], [-5.2, -2.67, 35.93], [-7.74, 4.03, 35.98], [-0.73, 3.2, 35.98], [-1.72, 0.34, 35.98], [-0.41, 1.49, 33.93], [-6.84, -2.09, 33.91], [-6.66, 4.96, 33.92], [-3.88, -1.52, 33.92], [-5.19, -2.67, 31.87], [-7.77, 4.04, 31.84], [-0.73, 3.13, 31.88], [-1.67, 0.38, 31.86], [-0.36, 1.48, 29.75], [-6.87, -2.1, 29.89], [-6.63, 4.9, 29.79], [-3.86, -1.44, 29.86], [-5.18, -2.58, 28.01], [-7.58, 3.93, 27.63], [-0.77, 3.31, 27.79], [-1.64, 0.33, 27.75]], "relaxed_positions_A": [[-5.39, -1.04, 6.84], [-5.39, -3.12, 7.63], [-3.59, -2.08, 8.37], [-5.39, -3.11, 9.78], [-3.6, -2.08, 10.53], [-5.39, -1.04, 11.26], [-3.59, -2.07, 12.73], [-5.39, -1.04, 13.46], [-5.39, -3.11, 14.19], [-5.39, -1.04, 15.66], [-5.39, -3.11, 16.39], [-3.59, -2.07, 17.13], [-5.39, -3.11, 18.59], [-3.59, -2.07, 19.33], [-5.39, -1.04, 20.06], [-3.55, -2.08, 21.52], [-5.42, -0.98, 22.27], [-5.32, -3.08, 23.0], [-5.49, -0.91, 24.52], [-5.35, -3.19, 25.02], [-3.82, -2.09, 26.12], [-7.18, 2.07, 6.84], [-7.19, -0.01, 7.63], [-5.39, 1.04, 8.37], [-7.18, -0.0, 9.78], [-5.39, 1.03, 10.53], [-7.18, 2.07, 11.26], [-5.39, 1.04, 12.73], [-7.19, 2.07, 13.46], [-7.19, 0.0, 14.19], [-7.19, 2.07, 15.66], [-7.19, 0.0, 16.39], [-5.39, 1.04, 17.13], [-7.19, 0.0, 18.59], [-5.39, 1.04, 19.33], [-7.19, 2.07, 20.06], [-5.36, 1.07, 21.54], [-7.18, 2.03, 22.34], [-7.25, -0.05, 22.77], [-6.68, 1.67, 24.52], [-7.24, -0.08, 25.51], [-4.67, 1.53, 26.54], [-3.59, 2.07, 6.84], [-3.59, -0.01, 7.63], [-1.79, 1.04, 8.37], [-3.59, -0.0, 9.78], [-1.8, 1.03, 10.53], [-3.59, 2.07, 11.26], [-1.8, 1.04, 12.73], [-3.59, 2.07, 13.46], [-3.59, 0.0, 14.19], [-3.59, 2.07, 15.66], [-3.59, 0.0, 16.39], [-1.8, 1.04, 17.13], [-3.59, 0.0, 18.59], [-1.8, 1.04, 19.33], [-3.59, 2.07, 20.06], [-1.75, 1.02, 21.62], [-3.61, 2.07, 22.23], [-3.62, -0.06, 22.99], [-3.62, 2.02, 24.32], [-3.65, -0.04, 25.22], [-1.92, 1.16, 25.96], [-5.39, 5.19, 6.84], [-5.39, 3.1, 7.63], [-3.59, 4.15, 8.37], [-5.39, 3.11, 9.78], [-3.6, 4.15, 10.53], [-5.39, 5.18, 11.26], [-3.59, 4.15, 12.73], [-5.39, 5.19, 13.46], [-5.39, 3.11, 14.19], [-5.39, 5.19, 15.66], [-5.39, 3.11, 16.39], [-3.59, 4.15, 17.13], [-5.39, 3.11, 18.59], [-3.59, 4.15, 19.33], [-5.39, 5.19, 20.06], [-3.63, 4.14, 21.47], [-5.31, 5.2, 22.25], [-5.43, 3.2, 22.99], [-5.28, 5.23, 24.53], [-5.4, 3.14, 25.16], [-3.6, 3.96, 25.96], [-7.18, -4.15, 6.84], [-1.8, 9.33, 7.63], [-7.18, 4.15, 8.37], [-8.98, 3.11, 9.78], [-7.19, 4.15, 10.53], [-7.18, -4.15, 11.26], [-7.19, 4.15, 12.73], [-7.19, -4.15, 13.46], [0.0, 0.0, 14.19], [-7.19, -4.15, 15.66], [0.0, 0.0, 16.39], [-7.19, 4.15, 17.13], [0.0, 0.0, 18.59], [-7.19, 4.15, 19.33], [-7.19, -4.15, 20.06], [-7.24, 4.16, 21.54], [-7.16, -4.16, 22.21], [-8.89, 3.0, 23.2], [-7.28, -4.02, 24.38], [-0.22, 0.17, 25.29], [-7.29, 4.1, 25.73], [-1.79, 5.19, 6.84], [-1.8, 3.1, 7.63], [-7.18, -2.08, 8.37], [-1.8, 3.11, 9.78], [-7.19, -2.08, 10.53], [-1.8, 5.18, 11.26], [-7.19, -2.07, 12.73], [-1.8, 5.19, 13.46], [-1.8, 3.11, 14.19], [-1.8, 5.19, 15.66], [-1.8, 3.11, 16.39], [-7.19, -2.07, 17.13], [-1.8, 3.11, 18.59], [-7.19, -2.07, 19.33], [-1.8, 5.19, 20.06], [-7.15, -2.17, 21.51], [-1.79, 5.23, 22.22], [-1.88, 3.23, 22.95], [-1.67, 5.17, 24.7], [-1.92, 3.09, 25.02], [-6.72, -2.31, 26.36], [-1.79, -1.04, 6.84], [-3.59, 6.21, 7.63], [-1.79, 7.26, 8.37], [-3.59, 6.22, 9.78], [-1.8, 7.26, 10.53], [-1.8, -1.04, 11.26], [-1.8, 7.26, 12.73], [-1.8, -1.04, 13.46], [-3.59, 6.22, 14.19], [-1.8, -1.04, 15.66], [-3.59, 6.22, 16.39], [-1.8, 7.26, 17.13], [-3.59, 6.22, 18.59], [-1.8, 7.26, 19.33], [-1.8, -1.04, 20.06], [-1.83, 7.34, 21.49], [-1.8, -1.1, 22.31], [-3.5, 6.19, 23.0], [-1.95, -1.07, 24.57], [-3.58, 6.23, 25.57], [-1.7, 7.51, 25.86], [-4.0, 5.88, 38.03], [-1.3, -0.86, 38.12], [-1.31, 6.4, 38.12], [-7.6, 2.77, 38.12], [-1.61, 7.95, 36.09], [-2.36, 5.31, 36.13], [-2.54, -1.74, 36.13], [-5.32, 4.74, 36.13], [-4.0, 5.88, 34.09], [-1.46, -0.81, 34.07], [-1.28, 6.24, 34.07], [-7.47, 2.88, 34.07], [-1.61, 7.97, 32.01], [-2.36, 5.28, 32.04], [-2.52, -1.7, 32.02], [-5.35, 4.75, 32.02], [-4.01, 5.91, 30.07], [-1.49, -0.75, 29.91], [-1.29, 6.21, 30.06], [-7.44, 2.9, 29.89], [-1.63, 7.84, 28.02], [-2.56, 5.43, 28.02], [-2.54, -1.96, 27.92], [-5.18, 4.89, 28.04], [-5.8, 0.7, 38.03], [-4.9, 3.29, 38.12], [-3.1, 1.22, 38.12], [-2.21, 3.8, 38.12], [-3.4, 2.77, 36.09], [-4.15, 0.13, 36.13], [-6.13, 2.41, 36.13], [-7.12, -0.44, 36.13], [-5.8, 0.7, 34.09], [-5.05, 3.34, 34.07], [-3.07, 1.06, 34.07], [-2.08, 3.91, 34.07], [-3.41, 2.77, 32.03], [-4.12, 0.14, 32.04], [-6.15, 2.44, 32.02], [-7.13, -0.48, 32.06], [-5.82, 0.69, 30.13], [-5.0, 3.32, 29.94], [-3.07, 1.13, 29.94], [-2.09, 3.88, 29.94], [-3.43, 2.84, 27.92], [-4.38, 0.18, 28.01], [-6.08, 2.09, 27.94], [-7.06, -0.3, 28.08], [-0.41, 1.73, 38.03], [-6.69, -1.9, 38.12], [-4.9, -3.97, 38.12], [-4.0, -1.38, 38.12], [-5.2, -2.42, 36.09], [-7.74, 4.27, 36.13], [-0.74, 3.45, 36.13], [-1.73, 0.59, 36.13], [-0.41, 1.73, 34.09], [-6.85, -1.84, 34.07], [-6.67, 5.2, 34.07], [-3.88, -1.27, 34.07], [-5.18, -2.42, 32.03], [-7.81, 4.3, 31.98], [-0.73, 3.36, 32.01], [-1.66, 0.66, 31.99], [-0.39, 1.74, 29.83], [-6.83, -1.88, 30.01], [-6.7, 5.24, 29.91], [-3.88, -1.21, 29.96], [-5.21, -2.3, 28.0], [-7.57, 4.12, 27.72], [-0.81, 3.63, 27.85], [-1.68, 0.53, 27.81]], "largest_force_eV_per_A": 0.069}, "run_times": ["structure search with the learned potential PET-MAD and D3 (219 atoms): 462 s on 16 vCPUs (AMD EPYC).", "r²SCAN+rVV10 potentials and edges of a bulk crystal in our DFT code (3 atoms): 3 s on 16 vCPUs (AMD EPYC).", "HSE06 band edges of a bulk crystal in our DFT code (3 atoms): 7 s on 16 vCPUs (Intel Xeon).", "r²SCAN+rVV10 relaxation of a slab in our DFT code, 3 runs (72 to 219 atoms): 123 to 2,605 s each on 16 vCPUs (Intel Xeon).", "r²SCAN+rVV10 single point of a slab in our DFT code (219 atoms): 370 s on 60 vCPUs (AMD EPYC).", "r²SCAN+rVV10 single point of a slab in our DFT code, 2 runs (72 to 147 atoms): 58 to 367 s each on 16 vCPUs (AMD EPYC, Intel Xeon)."]}